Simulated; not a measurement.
{"formula": "Mg2Mn12As7", "space_group": "Pm", "property": "magnetic ground state among collinear orders", "method": {"name": "r²SCAN", "program": "dft", "known_error": "On metals of V to Ni other than oxides and halides in our tests, it told rightly whether a magnet has a net moment or is an antiferromagnet in 82 of 96, made strong magnets' net moments 14% too large on average, and gave moments to 13 of 22 that have no magnetic order. Its competing phases and elements may have used any of our builds. Put on one zero, their energies agreed within 0.13 meV per atom in nine of ten, but about one magnetic run in fifty ended in another state."}, "notes": ["The moments are spins alone, and a site's is that within a sphere whose radius is about 0.4 of its atom's shortest bond.", "A label such as Mn2 counts that element's sites, in the structure's order.", "Plain r²SCAN's moments in the antiferromagnetic metals that we tested were about right where the measured ones are large, but 1 to 2 μB too high where those are about 2 μB or less. Plain r²SCAN also gives moments, small or large, to many metals that have no magnetic order.", "r²SCAN's large moments on Mn made several metals' volumes over 5% too large in our tests."], "caution": "Some of these results are doubtful; see the notes after them.", "structure": {"cell": {"a": 10.021, "b": 3.848, "c": 10.056, "beta": 119.73}, "sites": [["Mg", "1a", 0, 0, 0], ["Mg", "1b", 0.3467, 0.5, 0.6895], ["Mn", "1a", 0.1113, 0, 0.7371], ["Mn", "1a", 0.2925, 0, 0.3958], ["Mn", "1a", 0.3937, 0, 0.1785], ["Mn", "1a", 0.6301, 0, 0.9124], ["Mn", "1a", 0.7892, 0, 0.6283], ["Mn", "1a", 0.8386, 0, 0.2322], ["Mn", "1b", 0.0624, 0.5, 0.3085], ["Mn", "1b", 0.2421, 0.5, 0.9628], ["Mn", "1b", 0.545, 0.5, 0.4449], ["Mn", "1b", 0.5766, 0.5, 0.1195], ["Mn", "1b", 0.7234, 0.5, 0.7803], ["Mn", "1b", 0.8967, 0.5, 0.4736], ["As", "1a", 0.1013, 0, 0.4853], ["As", "1a", 0.3916, 0, 0.9248], ["As", "1a", 0.5375, 0, 0.6342], ["As", "1a", 0.6732, 0, 0.3477], ["As", "1b", 0.2514, 0.5, 0.2164], ["As", "1b", 0.8075, 0.5, 0.0589], ["As", "1b", 0.9647, 0.5, 0.7643]], "relaxed_in": "r²SCAN", "starting_structure": "a guess, made by putting other elements into a known structure and scaling its cell"}, "values": {"magnetic_order": "antiferromagnetic", "kind_of_order_is_decided_in_this_method": true, "net_moment_μB_per_formula_unit": 0.0, "site_moments_μB": {"Mn2": [3.55, -3.55], "Mn4": [3.46, -3.46], "Mn1": [3.51, -3.51], "Mn6": [3.35, -3.35], "Mn5": [3.34, -3.34], "Mn3": [3.38, -3.38], "Mn11": [3.27, -3.27], "Mn8": [3.32, -3.32], "Mn7": [3.39, -3.39], "Mn10": [4.05, -4.05], "Mn12": [4.07, -4.07], "Mn9": [4.06, -4.06], "As4": [0.05, -0.05]}, "list_of_orders": [{"order": "the ground state's order (spins opposed in none of the Mn–Mn pairs at 2.75 Å, 1/3 at 2.78 Å, all at 2.80 Å and all at 2.94 Å)", "energy_meV_per_magnetic_atom": -183}, {"order": "spins opposed in none of the Mn–Mn pairs at 2.75 Å, 1/3 at 2.78 Å, all at 2.80 Å and 2/3 at 2.94 Å", "energy_meV_per_magnetic_atom": -179}, {"order": "spins opposed in 1/3 of the Mn–Mn pairs at 2.75 Å, 1/3 at 2.78 Å, 2/3 at 2.80 Å and 8/9 at 2.94 Å", "energy_meV_per_magnetic_atom": -178}, {"order": "spins opposed in all of the Mn–Mn pairs at 2.75 Å, all at 2.78 Å, none at 2.80 Å and 2/3 at 2.94 Å", "energy_meV_per_magnetic_atom": -170}, {"order": "parallel spins", "energy_meV_per_magnetic_atom": 0}]}, "ground_state": {"method": "r²SCAN", "program": "dft", "energy_above_hull_meV_per_atom": 60}, "notes_on_the_results": {"notes": ["By their coarse meshes of k-points, the list's energies can be several meV off.", "The crystal's relaxation began in space group P-6 with 21 atoms in the primitive cell, and didn't keep that symmetry.", "Spins are parallel out to 2.76 Å, and opposed in all of the Mn2–Mn7 pairs at 2.79 Å and in all of the Mn2–Mn3 pairs at 2.83 Å.", "This is the lowest state found from 104 collinear starts. The list's distances and energies, per Mn, are from rougher runs with fewer k-points, on one structure from earlier in the search, far from the final one. With the two compared states relaxed and with the full k-points, this state lies 181 meV per Mn below parallel spins. The list leaves out further states, from −163 up.", "By our own fit to the orders' energies, the couplings compete. So a non-collinear order, which this search leaves out, is likely to be lower.", "Parallel spins gain 6.2 meV per Mn when they are relaxed from the opposed order's symmetrised structure and larger moments. That shifts atoms by up to 0.07 Å, and the gain includes any tilts or other moves that come with it. The comparison of the orders is with that state."]}}